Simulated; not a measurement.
{"reaction": "RhCl(PF3) + H2 → RhH2Cl(PF3)", "what": "Oxidative addition in the gas: the metal inserts into the H–H bond of H2.", "about": "One reaction of two uncharged molecules in the gas. The first is a precursor for atomic layer or chemical vapour deposition, a fragment of one or the product of its earlier exchanges, and the other a co-reactant, etchant, by-product or radical that it may meet. Such reactions run where doses overlap, and are only analogues of those on a surface. The reaction was listed by rule, so the same pair may react faster in another way, and its molecules may never have been made. Each is taken as a monomer, though some, such as BH3 and many of Al's, dimerise. Formulas show which atoms are joined, and no multiple bonds.", "method": {"program": "PySCF 2.15.1, in Gaussian basis sets with density fitting. Elements beyond Kr have scalar-relativistic core potentials, and lighter ones no relativity.", "search": "The learned potential OrbMol-v2 searched each molecule's shapes, conformers and spins. It sought the path from random guesses with the bonds half made, and by drawing the free molecules together, and followed each saddle down on both sides. Isomers of one complex are taken to interconvert freely.", "structures": "The lowest few forms of each molecule and the lowest path's saddles were relaxed in ωB97X-D3(BJ), in def2-TZVP with def2-SVP on C and H. So were that path's intermediates, and the reactants' complex and the deepest one where the potential binds them by over 34 kJ/mol, in one whole spin. That functional also gave the harmonic vibrations (by finite differences), the dipoles, the Mayer bond orders and the Hirshfeld charges, whose free atoms are spherical, spin-restricted Hartree–Fock ones.", "energies": "Single points on those structures in def2-TZVPD, with no counterpoise correction. ωB97M-V is the main method, and each molecule has the spin that is lowest in it. Open shells are unrestricted, and so is a singlet saddle, pair's complex or molecule with a partly filled d shell, where ωB97X-D3(BJ) finds that lower. Those states were tested for stability only in that functional, from which the others start. The d⁰ molecules of Cr, Ru and Os were tested too, unless a doubt says otherwise, but are taken as open shells only where all four functionals prefer that by 8 kJ/mol or more, since exact exchange favours it. Other singlet molecules are restricted and untested. r²SCAN has no exact exchange, and usually puts barriers too low. Spin–orbit coupling is left out, but for the levels of free O, OH and halogen atoms, which are from separate first-order PBE0 runs in our DFT code.", "CCSD(T)": "On restricted Hartree–Fock orbitals with a frozen core, in def2-TZVPP, plus MP2's change on going to def2-QZVPP. It isn't extrapolated to a complete basis. Transition metals' outer s and p shells, and the d shells of Ga to Br and In to I, are correlated in these valence bases with no counterpoise correction, which overbinds their saddles and complexes (by up to 26 kJ/mol, or 39%, in a few tests in MP2).", "thermal_terms": "Ideal gases at 1 bar, of rigid rotors with unscaled harmonic vibrations, each in one conformer. The entropy of modes under about 100 cm⁻¹ is damped by Grimme's formula. All the methods share these terms.", "rates": "Transition-state theory from the free reactants over each saddle, with Eckart's tunnelling. That is in series with their meeting, as hard spheres 5 Å across, and with the products' parting, by detailed balance with such a meeting (or for a single product, with its falling apart at kT/h). They're forward rates, in the limit of high pressure, with any complex in a steady state. An error of 10 kJ/mol changes one eightfold at 300 °C. The shared entropies' error can be tenfold too, and isn't in the spread."}, "known_errors": ["Against measurements on small molecules, ωB97M-V missed three of our five marks. Its reaction enthalpies are off by 7 kJ/mol on average (8%) in 27 cases with no transition metal, which passed, and by 20 (24%) in 14 with one, which missed. Its 16 rates of abstraction are off threefold on average, which passed. Its 12 other rates are off twentyfold, and their changes between like cases by 106%, which missed. The worst are its only two of transition metals: Ti(NMe2)4 with NH3 is ten million times too slow, for no known reason, and Fe(CO)4 with H2, which changes spin, 20,000 times too fast. Its 20 activation energies are off by 7 kJ/mol (42%), which missed. In that order CCSD(T), which lacks that Ti case, is off by 6%, 16%, elevenfold, eightfold and 21%. Four more cases have no calculated rate. Nearly all the rates are of silanes and germanes, and none is of Mo, W, Ru, Rh or Ir, nor of an exchange between centres, a silylation, an addition to an oxo or a transfer of O.", "In 47 random cases with a rate, most of them small, a separate search from other random starts gave one over ten times higher in 1 (2%), by 300,000 times, and over ten times lower in 2.", "DFT refines only the potential's lowest saddle for a stage, unless that fails. "], "molecules": {"RhCl(PF3)": {"spin": "triplet", "other_spins_over_it_kJ_mol": {"singlet, as one determinant that mixes spins (⟨S²⟩ is 0.83 in ωB97M-V), so the pure spin's gap can be twice this": {"ωB97M-V": 23.7, "PW6B95-D3(BJ)": 21.1, "PBE0-D3(BJ)": 24.2, "r²SCAN-D4": 28.0}}, "charges_e": ["Rh +0.35"], "dipole_D": 4.16, "symmetry_number": 3}, "H2": {"spin": "singlet", "reacting_bonds": ["H–H 0.76 Å, order 1.00"], "dipole_D": 0.0, "symmetry_number": 2}, "RhH2Cl(PF3)": {"spin": "singlet", "reacting_bonds": ["Rh–H 1.50 Å, order 0.94"], "charges_e": ["Rh +0.27"], "dipole_D": 3.62, "symmetry_number": 1}}, "the_parted_bond_in_the_product": "H–H 2.02 Å, order 0.00", "reaction_enthalpy_at_298_K_kJ_mol": {"ωB97M-V": -111.7, "PW6B95-D3(BJ)": -112.3, "PBE0-D3(BJ)": -123.4, "r²SCAN-D4": -153.3, "CCSD(T)": -145.1, "range": "41.6 kJ/mol, 32% of their mean size", "signs": "agree"}, "of_which_zero_point_kJ_mol": 16.2, "reaction_entropy_at_298_K_J_mol_K": -119.5, "ωB97M-V_reaction_free_energy_at_1_bar_kJ_mol": {"100 °C": -67.0, "200 °C": -54.7, "300 °C": -42.4, "400 °C": -30.0}, "paths": [{"whole_spin": "singlet", "tries": 64, "path": "The lowest found. A lower one may exist.", "stages": [{"no_barrier": "On the potential the free reactants can fall together into an intermediate with both the old and the new bonds with no barrier. ωB97X-D3(BJ) single points at 18 places on that approach, from +23 to -100 kJ/mol over those molecules in their lowest spins, show none over 4 kJ/mol, though one between two of them wouldn't show, and that functional and basis tend to bind more than ωB97M-V does."}, {"no_saddle_in_DFT": "The potential has one between an intermediate with both the old and the new bonds and the product. DFT converged no saddle from it.", "electronic_energy_of_the_potentials_saddle_over_the_free_reactants_kJ_mol": {"ωB97M-V": -84.2, "PW6B95-D3(BJ)": -84.5, "PBE0-D3(BJ)": -95.2, "r²SCAN-D4": -120.0, "range": "35.8 kJ/mol, 37% of their mean size", "signs": "agree"}}]}, {"whole_spin": "triplet", "tries": 240, "path": "None was found, which doesn't show that the reaction is slow.", "lowest_complexes_found": [{"what": "the reactants' complex", "enthalpy_over_the_free_reactants_at_298_K_kJ_mol": {"ωB97M-V": -16.1, "PW6B95-D3(BJ)": -13.9, "PBE0-D3(BJ)": -16.8, "r²SCAN-D4": -20.0, "range": "6.1 kJ/mol, 37% of their mean size", "signs": "agree"}, "entropy_at_298_K_J_mol_K": -89.0, "parting": ["H–H 0.78 Å, order 0.84"], "forming": ["Rh–H 2.16 Å, order 0.15", "Rh–H 2.18 Å, order 0.16"], "charge_on_the_first_reactants_atoms_e": -0.07, "spin_on_them": 1.94}]}], "rates": {"whole_spin": "singlet", "no_saddle": "The methods enter only by the reaction's free energy, so their agreement says nothing of the rate's error.", "°C": [100, 200, 300, 400], "log10_rate_constant_cm3_per_molecule_and_s": {"hard spheres": [-8.8, -8.8, -8.7, -8.7]}, "ωB97M-V_log10_chance_per_collision": [0.0, 0.0, 0.0, 0.0], "ωB97M-V_limited_at_300_°C_by": "the reactants' meeting, so this is only a ceiling, and the need to line up can make the real rate far lower"}, "doubts": ["A single product has to lose its energy in collisions, so at a reactor's low pressure the rate can be far lower, or the product may fall apart in another way.", "Some of these results are doubtful; see the notes after them."], "notes_on_the_results": {"doubts": ["A stage of the singlet path has no saddle in DFT, and its rate takes that stage to be no bottleneck.", "The rate is the singlet path's, which the reactants in their lowest spins can reach only by a change of spin. That crossing wasn't calculated, and can make it far slower."]}, "run_times": ["search over shapes, conformers and spins, with the learned potential OrbMol-v2, 3 runs (2 to 8 atoms): 12 to 24 s each on 4 vCPUs (Intel Xeon).", "ωB97X-D3(BJ) relaxations and vibrations, and single points in four functionals, in PySCF, 2 runs (6 to 8 atoms): 1,642 to 3,518 s each on 16 vCPUs (AMD EPYC).", "ωB97X-D3(BJ) relaxations and vibrations, and single points in four functionals, in PySCF (2 atoms): 8 s on 4 vCPUs (AMD EPYC).", "search for a reaction's path, with the learned potential OrbMol-v2, 3 runs (8 atoms): 125 to 326 s each on 16 vCPUs (AMD EPYC).", "ωB97X-D3(BJ) single points along a path, in PySCF (8 atoms): 474 s on 8 vCPUs (AMD EPYC).", "ωB97X-D3(BJ) saddle search and vibrations, and single points in four functionals, in PySCF (8 atoms): 3,689 s on 8 vCPUs (AMD EPYC).", "ωB97X-D3(BJ) relaxation of a complex, its vibrations, and single points in four functionals, in PySCF (8 atoms): 883 s on 8 vCPUs (AMD EPYC).", "CCSD(T) in a triple-zeta basis, and MP2 in that and a quadruple-zeta one, in PySCF, 2 runs (6 to 8 atoms): 882 to 2,657 s each on 16 vCPUs (AMD EPYC, Intel Xeon).", "CCSD(T) in a triple-zeta basis, and MP2 in that and a quadruple-zeta one, in PySCF (2 atoms): 4 s on 4 vCPUs (AMD EPYC)."]}